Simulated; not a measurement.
{"material": "P-6m2 WC(10-10) on Pm-3m TlCl(110)", "family": "metals on semiconductors and insulators", "design": {"substrate": "TlCl", "film": "WC", "fit": 1}, "method": "One abrupt interface between two stoichiometric slabs in vacuum, at 0 K, with the film strained to the substrate. Indices are on the axes of each space group's standard setting. Each crystal was relaxed beforehand in r²SCAN+rVV10 in VASP. The learned potential PET-MAD ranked its faces and endings, and with D3 chose the arrangement, and but for magnetic metals and some other magnets set the film's thinning and inner displacements and each slab's far face, which DFT holds as they are. r²SCAN+rVV10 in our DFT code (PAW, 480 eV, dipole correction) relaxed up to 6 Å on each side of the interface, and the same atoms of each slab alone, for up to three pairs of endings. The values are those of the pair with the highest work of separation less the cost of its two cuts, which is the potential's less what the bare slabs gain in DFT. Band edges are those of the unstrained bulk crystals in HSE06, plus any spin–orbit shift, lined up by the atoms' potentials in each slab's middle, and followed to the interface along any field there. The spin–orbit shifts of TlCl are HSE06's own, on that build. They're how far the whole zone's edges move, against the mean potential, when the coupling is turned on.", "check_against_measurements": {"summary": "The barriers were compared with published measurements on 249 pairs, whatever face was measured and with a pair's two barriers related by its measured gap, and were 0.45 eV off for electrons and 0.53 for holes (root mean square), with the largest misses on wide gaps. Their differences between two substrates under one metal beat predicting none, though for electrons only narrowly without the gaps of over 5 eV, but those between two metals on one substrate didn't: they were 0.44 eV off against 0.38, though 70% of those measured at 0.2 eV or more had the right sign. The works were compared with those of 62 pairs, mostly from liquid drops on ceramics or glass and then raised by 28% (the median by which the solid metals' calculated surface energies exceed their liquids' measured surface tensions), and were 0.76 J/m² too high on average, most of all on nitrides, SiC and diamond, and their differences were worse than predicting none (1.04 against 0.54 J/m²). The dipole is unchecked. Where two metals' barriers were calculated to differ by 0.65 eV or more, the measured difference was typically a third of that, so a ranking of metals is the calculation's, and may not hold in real contacts. The 25 electron barriers that were calculated at 0.6 eV or less, with 1.5 eV or more for holes, were 0.5 eV too low on average. About a fifth of the library was added after this comparison: most of its magnets, ordered alloys and semimetals, every crystal of over 24 atoms, and those with Pr, Nd or a noble gas. Eleven electron barriers with those metals, seven of them Cr's, were then 0.77 eV off, or 0.43 without Cr on BN, which was 2.2 eV too low. Three more were stopped unfinished.", "properties": {"electron barrier": {"bar": "missed, with an error in a change of substrate of 0.63 eV, against a bar of 0.40 and 1.31 for predicting no change", "least_change_taken_as_resolved": "0.65 eV"}, "hole barrier": {"bar": "missed, with an error in a change of substrate of 0.80 eV, against a bar of 0.40 and 1.71 for predicting no change", "least_change_taken_as_resolved": "0.8 eV"}}, "failed": {"a barrier's change between two metals on one substrate": "an error of 0.44 eV, against a bar of 0.40 and 0.38 for predicting no change", "work of separation": "an error in a change of 1.04 J/m², against a bar of 0.45 and 0.54 for predicting no change"}}, "known_limit": "Against measurements of liquid metals on crystals with a gap, this method's works of separation did worse than predicting no change. They are those of ideal, clean faces, and can be many times the measured ones, above all on diamond, SiC and nitrides.", "warnings": ["Nothing tests how far the two crystals would react in time, or whether this interface could be grown. Other faces, endings or oxygen contents can give very different values."], "caution": "Some of these results are doubtful; see the notes after them.", "substrate": {"formula": "TlCl", "space_group": "Pm-3m", "lattice_lengths_A": [3.796, 3.796, 3.796], "face": "(110)", "cells_in_the_ending": 1, "outer_planes_before_relaxing": "TlCl, TlCl at 2.7 Å", "on_the_relaxed_bare_face": "each element's outermost atom lies at a depth of 0.0 Å for Tl and 0.0 Å for Cl", "hse06_gap_eV": 2.22, "r2scan_rvv10_gap_without_spin_orbit_coupling_eV": 2.37, "spin_orbit_coupling_included": true, "bare_ionisation_energy_eV": 6.01, "bare_electron_affinity_eV": 3.79}, "film": {"formula": "WC", "space_group": "P-6m2", "lattice_lengths_A": [2.905, 2.905, 2.833], "face": "(10-10)", "cells_in_the_ending": 1, "outer_planes_before_relaxing": "C, W at 0.8 Å, C at 2.5 Å", "on_the_relaxed_bare_face": "each element's outermost atom lies at a depth of 0.0 Å for C and 0.6 Å for W", "note": "The lattice lengths are the unstrained crystal's, and the bare levels the strained film's.", "bare_work_function_eV": 5.48}, "fit": "12 cells of WC(10-10) on 5 of TlCl(110), with [1-21-1] along [1-1-2], in 101.9 Å² and 190 atoms; the film is strained by +3.7% and −0.5% in the plane and −0.9% along its normal", "values": {"electron_barrier_eV": 1.52, "hole_barrier_eV": 0.7, "work_of_separation_J_per_m2": 0.47, "shortest_distance_across_A": 2.94, "interface_dipole_eV": 0.17}, "standard_errors": {}, "definitions": {"electron_barrier_eV": "The substrate's conduction edge less the Fermi level.", "hole_barrier_eV": "The Fermi level less the substrate's valence edge.", "work_of_separation_J_per_m2": "The energy to part the interface into two relaxed slabs, with the film still strained.", "shortest_distance_across_A": "The shortest distance between an atom of the substrate and one of the film.", "interface_dipole_eV": "How far joining raises the film's levels against the substrate's, from where a common vacuum level puts them."}, "search": ["the learned potential PET-MAD, with D3's dispersion, relaxed 32 placings, and has a work of separation of 0.42 J/m² for this one", "TlCl ends, before relaxing and in one cell of its face, in TlCl, TlCl at 2.7 Å", "WC ends, before relaxing and in one cell of its face, in C, W at 0.8 Å, C at 2.5 Å"], "other_endings": [], "bonding": "shortest distance across 2.94 Å (C–Tl, the film's atom first); contacts within 1.17 times their covalent radii and 0.7 Å of both atoms' shortest: none", "structure": {"cell_A": [[-7.592, 5.369, 0.0], [-3.796, -10.737, 0.0], [0.0, 0.0, 43.2]], "symbols": "Tl Cl Tl Cl Tl Cl Tl Cl Tl Cl Tl Cl Tl Cl Tl Cl Tl Cl Tl Cl Tl Cl Tl Cl Tl Cl Tl Cl Tl Cl Tl Cl Tl Cl Tl Cl Tl Cl Tl Cl Tl Cl Tl Cl Tl Cl Tl Cl Tl Cl Tl Cl Tl Cl Tl Cl Tl Cl Tl Cl Tl Cl Tl Cl Tl Cl Tl Cl Tl Cl W C W C W C W C W C W C W C W C W C W C W C W C W C W C W C W C W C W C W C W C W C W C W C W C W C W C W C W C W C W C W C W C W C W C W C W C W C W C W C W C W C W C W C W C W C W C W C W C W C W C W C W C W C W C W C W C W C W C W C W C", "substrate_atoms": 70, "positions_from_the_learned_potential_A": [[-7.6, -5.37, 6.7], [-5.7, -2.68, 6.77], [-7.59, -2.68, 9.39], [-5.7, -5.37, 9.33], [-7.59, -5.37, 12.14], [-5.69, -2.68, 12.14], [-7.59, -2.68, 14.82], [-5.69, -5.37, 14.82], [-7.59, -5.37, 17.5], [-5.69, -2.68, 17.5], [-7.61, -2.72, 20.25], [-5.7, -5.36, 20.18], [-7.63, -5.38, 23.06], [-5.71, -2.68, 22.79], [-7.6, -0.0, 6.7], [-5.7, 2.69, 6.77], [-7.59, 2.68, 9.39], [-5.7, 0.0, 9.33], [-7.59, -0.0, 12.14], [-5.69, 2.68, 12.14], [-7.59, 2.68, 14.82], [-5.69, 0.0, 14.82], [-7.59, -0.0, 17.5], [-5.69, 2.68, 17.5], [-7.64, 2.67, 20.28], [-5.72, 0.0, 20.18], [-7.63, -0.08, 23.04], [-5.73, 2.71, 22.75], [-3.81, -5.37, 6.7], [-1.91, -2.68, 6.77], [-3.79, -2.68, 9.39], [-1.9, -5.37, 9.33], [-3.8, -5.37, 12.14], [-1.9, -2.68, 12.14], [-3.8, -2.68, 14.82], [-1.9, -5.37, 14.82], [-3.8, -5.37, 17.5], [-1.9, -2.68, 17.5], [-3.81, -2.68, 20.27], [-1.92, -5.38, 20.2], [-3.85, -5.35, 23.06], [-1.94, -2.68, 22.84], [-3.81, -0.0, 6.7], [-5.7, -8.05, 6.77], [-7.59, -8.05, 9.39], [-1.9, 0.0, 9.33], [-3.8, -0.0, 12.14], [-5.69, -8.05, 12.14], [-3.8, 2.68, 14.82], [-1.9, 0.0, 14.82], [-3.8, -0.0, 17.5], [-5.69, -8.05, 17.5], [-7.63, -8.02, 20.25], [-1.93, 0.01, 20.19], [-3.83, 0.04, 23.02], [-5.72, -8.02, 22.78], [-0.01, -0.0, 6.7], [-9.5, -2.68, 6.77], [-3.79, -8.05, 9.39], [-9.49, -5.37, 9.33], [0.0, 0.0, 12.14], [-9.49, -2.68, 12.14], [-3.8, -8.05, 14.82], [-9.49, -5.37, 14.82], [0.0, 0.0, 17.5], [-9.49, -2.68, 17.5], [-3.82, -8.06, 20.27], [-9.52, -5.36, 20.17], [-0.03, -0.01, 23.08], [-9.5, -2.72, 22.77], [-9.83, -6.3, 36.5], [-7.93, 3.55, 35.81], [-7.46, 4.89, 34.1], [-6.51, 3.1, 33.26], [-9.83, -6.3, 31.6], [-7.93, 3.54, 30.77], [-7.45, 4.89, 29.1], [-6.5, 3.1, 28.3], [-9.82, -6.29, 26.58], [-7.92, 3.55, 26.01], [-1.29, -0.03, 36.5], [-3.19, -0.93, 35.81], [-2.71, 0.42, 34.1], [-1.76, -1.38, 33.26], [-1.29, -0.03, 31.6], [-3.18, -0.93, 30.77], [-2.71, 0.41, 29.1], [-1.76, -1.38, 28.29], [-1.28, -0.03, 26.58], [-3.18, -0.93, 25.99], [-4.14, 0.86, 36.5], [-6.04, -0.03, 35.81], [-5.56, 1.31, 34.1], [-4.61, -0.48, 33.26], [-4.13, 0.86, 31.6], [-6.03, -0.03, 30.77], [-5.55, 1.31, 29.1], [-4.61, -0.48, 28.3], [-4.13, 0.86, 26.58], [-6.03, -0.03, 25.99], [-6.99, 1.76, 36.5], [-8.88, 0.86, 35.81], [-8.41, 2.2, 34.1], [-7.46, 0.41, 33.26], [-6.98, 1.76, 31.6], [-8.88, 0.86, 30.77], [-8.4, 2.2, 29.1], [-7.45, 0.41, 28.3], [-6.97, 1.75, 26.58], [-8.87, 0.86, 26.0], [-2.24, -2.72, 36.5], [-4.14, -3.61, 35.81], [-3.66, -2.27, 34.1], [-2.71, -4.06, 33.26], [-2.24, -2.72, 31.6], [-4.13, -3.61, 30.77], [-3.66, -2.27, 29.1], [-2.71, -4.06, 28.29], [-2.23, -2.72, 26.56], [-4.14, -3.62, 26.01], [-5.09, -1.82, 36.5], [-6.99, -2.72, 35.81], [-6.51, -1.37, 34.1], [-5.56, -3.17, 33.26], [-5.08, -1.82, 31.6], [-6.98, -2.72, 30.77], [-6.5, -1.38, 29.1], [-5.55, -3.17, 28.3], [-5.08, -1.82, 26.57], [-6.98, -2.72, 26.02], [-7.93, -0.93, 36.5], [-9.83, -1.82, 35.81], [-9.35, -0.48, 34.1], [-8.41, -2.27, 33.26], [-7.93, -0.93, 31.6], [-9.82, -1.82, 30.77], [-9.35, -0.48, 29.1], [-8.4, -2.27, 28.3], [-7.92, -0.93, 26.58], [-9.82, -1.83, 26.03], [-3.19, -5.4, 36.5], [-5.09, -6.3, 35.81], [-4.61, -4.95, 34.1], [-3.66, -6.75, 33.26], [-3.18, -5.4, 31.6], [-5.08, -6.3, 30.77], [-4.6, -4.95, 29.1], [-3.65, -6.75, 28.3], [-3.18, -5.4, 26.57], [-5.08, -6.3, 26.0], [-6.04, -4.51, 36.5], [-7.93, -5.4, 35.81], [-7.46, -4.06, 34.1], [-6.51, -5.85, 33.26], [-6.03, -4.51, 31.6], [-7.93, -5.4, 30.77], [-7.45, -4.06, 29.1], [-6.51, -5.85, 28.29], [-6.03, -4.51, 26.58], [-7.93, -5.41, 25.94], [-8.88, -3.61, 36.5], [-10.78, -4.51, 35.81], [-10.3, -3.16, 34.1], [-9.35, -4.96, 33.26], [-8.88, -3.61, 31.6], [-10.77, -4.51, 30.77], [-10.3, -3.17, 29.1], [-9.35, -4.96, 28.29], [-8.87, -3.62, 26.57], [-10.77, -4.51, 25.99], [-4.14, -8.09, 36.5], [-6.04, -8.98, 35.81], [-5.56, -7.64, 34.1], [-4.61, -9.43, 33.26], [-4.13, -8.09, 31.6], [-6.03, -8.98, 30.77], [-5.55, -7.64, 29.1], [-4.61, -9.43, 28.3], [-4.13, -8.09, 26.58], [-6.03, -8.98, 26.03], [-6.99, -7.19, 36.5], [-5.09, 2.65, 35.81], [-8.41, -6.74, 34.1], [-3.66, 2.2, 33.26], [-6.98, -7.19, 31.6], [-5.08, 2.65, 30.77], [-8.4, -6.74, 29.1], [-3.66, 2.2, 28.3], [-6.98, -7.19, 26.58], [-5.08, 2.65, 26.03]], "relaxed_positions_A": [[-7.6, -5.37, 6.7], [-5.7, -2.68, 6.77], [-7.59, -2.68, 9.39], [-5.7, -5.37, 9.33], [-7.59, -5.37, 12.14], [-5.69, -2.68, 12.14], [-7.59, -2.68, 14.82], [-5.69, -5.37, 14.82], [-7.59, -5.37, 17.5], [-5.69, -2.68, 17.5], [-7.6, -2.69, 20.23], [-5.68, -5.36, 20.23], [-7.61, -5.38, 22.85], [-5.67, -2.67, 22.82], [-7.6, -0.0, 6.7], [-5.7, 2.69, 6.77], [-7.59, 2.68, 9.39], [-5.7, 0.0, 9.33], [-7.59, 0.0, 12.14], [-5.69, 2.68, 12.14], [-7.59, 2.68, 14.82], [-5.69, 0.0, 14.82], [-7.59, 0.0, 17.5], [-5.69, 2.68, 17.5], [-7.6, 2.7, 20.25], [-5.7, 0.01, 20.23], [-7.57, 0.01, 22.85], [-5.71, 2.7, 22.84], [-3.81, -5.37, 6.7], [-1.91, -2.68, 6.77], [-3.79, -2.68, 9.39], [-1.9, -5.37, 9.33], [-3.8, -5.37, 12.14], [-1.9, -2.68, 12.14], [-3.8, -2.68, 14.82], [-1.9, -5.37, 14.82], [-3.8, -5.37, 17.5], [-1.9, -2.68, 17.5], [-3.8, -2.69, 20.21], [-1.9, -5.36, 20.24], [-3.79, -5.36, 22.85], [-1.94, -2.7, 22.93], [-3.81, -0.0, 6.7], [-5.7, -8.05, 6.77], [-7.59, -8.05, 9.39], [-1.9, 0.0, 9.33], [-3.8, 0.0, 12.14], [-5.69, -8.05, 12.14], [-3.8, 2.68, 14.82], [-1.9, 0.0, 14.82], [-3.8, 0.0, 17.5], [-5.69, -8.05, 17.5], [-7.6, -8.07, 20.23], [-1.9, -0.02, 20.23], [-3.79, -0.05, 22.85], [-5.69, -8.06, 22.78], [-0.01, -0.0, 6.7], [-9.5, -2.68, 6.77], [-3.79, -8.05, 9.39], [-9.49, -5.37, 9.33], [0.0, 0.0, 12.14], [-9.49, -2.68, 12.14], [-3.8, -8.05, 14.82], [-9.49, -5.37, 14.82], [0.0, 0.0, 17.5], [-9.49, -2.68, 17.5], [-3.8, -8.04, 20.21], [-9.5, -5.37, 20.23], [-0.01, 0.07, 22.85], [-9.47, -2.72, 22.84], [-9.83, -6.3, 36.33], [-7.93, 3.55, 35.64], [-7.45, 4.89, 33.94], [-6.51, 3.1, 33.09], [-9.83, -6.3, 31.43], [-7.92, 3.54, 30.61], [-7.45, 4.89, 28.94], [-6.5, 3.09, 28.12], [-9.83, -6.29, 26.42], [-7.91, 3.55, 25.82], [-1.29, -0.03, 36.33], [-3.19, -0.93, 35.64], [-2.71, 0.41, 33.94], [-1.76, -1.38, 33.09], [-1.28, -0.03, 31.43], [-3.18, -0.93, 30.61], [-2.7, 0.41, 28.94], [-1.76, -1.38, 28.11], [-1.28, -0.04, 26.42], [-3.17, -0.92, 25.8], [-4.14, 0.86, 36.33], [-6.03, -0.03, 35.64], [-5.56, 1.31, 33.94], [-4.61, -0.48, 33.09], [-4.13, 0.86, 31.43], [-6.03, -0.04, 30.61], [-5.55, 1.31, 28.94], [-4.6, -0.49, 28.11], [-4.13, 0.86, 26.43], [-6.02, -0.03, 25.77], [-6.98, 1.76, 36.33], [-8.88, 0.86, 35.64], [-8.4, 2.2, 33.94], [-7.45, 0.41, 33.09], [-6.98, 1.76, 31.43], [-8.87, 0.86, 30.61], [-8.4, 2.2, 28.93], [-7.45, 0.41, 28.11], [-6.98, 1.75, 26.41], [-8.87, 0.84, 25.8], [-2.24, -2.72, 36.33], [-4.14, -3.61, 35.64], [-3.66, -2.27, 33.94], [-2.71, -4.06, 33.09], [-2.23, -2.72, 31.43], [-4.13, -3.61, 30.61], [-3.65, -2.27, 28.93], [-2.7, -4.06, 28.11], [-2.23, -2.72, 26.38], [-4.14, -3.62, 25.82], [-5.08, -1.82, 36.33], [-6.98, -2.72, 35.64], [-6.5, -1.37, 33.94], [-5.56, -3.17, 33.09], [-5.08, -1.82, 31.43], [-6.98, -2.72, 30.61], [-6.5, -1.38, 28.94], [-5.55, -3.16, 28.12], [-5.08, -1.82, 26.4], [-6.99, -2.72, 25.84], [-7.93, -0.93, 36.33], [-9.83, -1.82, 35.64], [-9.35, -0.48, 33.94], [-8.4, -2.27, 33.09], [-7.93, -0.93, 31.43], [-9.82, -1.82, 30.61], [-9.35, -0.48, 28.94], [-8.4, -2.27, 28.12], [-7.93, -0.93, 26.43], [-9.82, -1.81, 25.86], [-3.19, -5.4, 36.33], [-5.09, -6.3, 35.64], [-4.61, -4.95, 33.94], [-3.66, -6.75, 33.09], [-3.18, -5.4, 31.43], [-5.08, -6.3, 30.61], [-4.61, -4.95, 28.94], [-3.66, -6.75, 28.12], [-3.18, -5.4, 26.43], [-5.08, -6.3, 25.8], [-6.03, -4.51, 36.33], [-7.93, -5.4, 35.64], [-7.45, -4.06, 33.94], [-6.51, -5.85, 33.09], [-6.03, -4.51, 31.43], [-7.92, -5.4, 30.61], [-7.45, -4.06, 28.94], [-6.5, -5.85, 28.11], [-6.03, -4.51, 26.42], [-7.93, -5.41, 25.77], [-8.88, -3.61, 36.33], [-10.78, -4.51, 35.64], [-10.3, -3.16, 33.94], [-9.35, -4.96, 33.09], [-8.88, -3.61, 31.43], [-10.77, -4.51, 30.61], [-10.3, -3.17, 28.94], [-9.35, -4.95, 28.11], [-8.87, -3.62, 26.41], [-10.78, -4.5, 25.79], [-4.14, -8.09, 36.33], [-6.03, -8.98, 35.64], [-5.56, -7.64, 33.94], [-4.61, -9.43, 33.09], [-4.13, -8.09, 31.43], [-6.03, -8.98, 30.61], [-5.55, -7.64, 28.94], [-4.6, -9.43, 28.12], [-4.13, -8.09, 26.4], [-6.04, -8.99, 25.85], [-6.98, -7.19, 36.33], [-5.09, 2.65, 35.64], [-8.4, -6.74, 33.94], [-3.66, 2.2, 33.09], [-6.98, -7.19, 31.43], [-5.08, 2.65, 30.61], [-8.4, -6.74, 28.94], [-3.65, 2.2, 28.13], [-6.98, -7.2, 26.42], [-5.07, 2.65, 25.86]], "largest_force_eV_per_A": 0.058}, "notes_on_the_results": {"warnings": ["The comparison with measurements had no search of the whole zone, and took every spin–orbit shift from r²SCAN, so it doesn't test how the edges of TlCl are found here."]}, "run_times": ["structure search with the learned potential PET-MAD and D3 (190 atoms): 326 s on 16 vCPUs (AMD EPYC).", "r²SCAN+rVV10 potentials and edges of a bulk crystal in our DFT code (2 atoms): 4 s on 16 vCPUs (AMD EPYC).", "HSE06 band edges of a bulk crystal in our DFT code (2 atoms): 4 s on 16 vCPUs (AMD EPYC).", "r²SCAN+rVV10 relaxation of a slab in our DFT code, 3 runs (70 to 190 atoms): 68 to 1,668 s each on 16 vCPUs (Intel Xeon).", "r²SCAN+rVV10 single point of a slab in our DFT code (190 atoms): 284 s on 60 vCPUs (Intel Xeon).", "r²SCAN+rVV10 single point of a slab in our DFT code, 2 runs (70 to 120 atoms): 84 to 166 s each on 16 vCPUs (Intel Xeon).", "HSE06 band edges of TlCl, at listed points and over the zone, in our DFT code (2 atoms): 6 s on 16 vCPUs (AMD EPYC).", "HSE06 band edges of TlCl over the zone, without and with spin–orbit coupling, each started from r²SCAN, in our DFT code (2 atoms): 19 s on 16 vCPUs (Intel Xeon)."]}